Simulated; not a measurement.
{"formula": "ReTc2Se4", "space_group": "P1", "property": "Bader charges", "method": {"name": "r²SCAN, with Bader's analysis of the density", "program": "our DFT code", "known_error": "In our tests on over 100 crystals, our DFT code's and VASP's mean charges of an element differed by 0.01 e in the median, and by about 0.3 e at most, in perchlorates, where our DFT code's match a calculation with all the electrons."}, "notes": ["Sites are numbered by element in the order of the structure's list, and are given only where an element's atoms differ by 0.05 e or more.", "A Bader charge is not an oxidation state: in a salt it's usually smaller, and in an alloy it also counts how the atoms share the space.", "Our own script averages the atoms' charges, and gives any maximum of the density on a bond between two like atoms of a non-metal or metalloid to those atoms.", "Electrons between the atoms, as in an electride, count as an atom's unless the density has a maximum there.", "The values leave out spin–orbit coupling."], "caution": "The crystal's structure or ground state is in some doubt; see the notes after the results.", "structure": {"cell": {"a": 6.68, "b": 6.683, "c": 6.706, "alpha": 93.46, "beta": 93.67, "gamma": 93.69}, "sites": [["Re", "1a", 0, 0, 0], ["Re", "1a", 0.1752, 0.6908, 0.1316], ["Tc", "1a", 0.214, 0.0364, 0.3465], ["Tc", "1a", 0.3075, 0.8657, 0.8231], ["Tc", "1a", 0.3479, 0.2123, 0.038], ["Tc", "1a", 0.5215, 0.9035, 0.17], ["Se", "1a", 0.0287, 0.3273, 0.215], ["Se", "1a", 0.1342, 0.1812, 0.7116], ["Se", "1a", 0.3878, 0.721, 0.4591], ["Se", "1a", 0.4852, 0.5767, 0.9596], ["Se", "1a", 0.5448, 0.2331, 0.3683], ["Se", "1a", 0.6373, 0.0792, 0.8559], ["Se", "1a", 0.8864, 0.824, 0.313], ["Se", "1a", 0.9738, 0.6677, 0.8015]], "relaxed_in": "r²SCAN", "starting_structure": "a guess, made by putting other elements into another crystal's structure, and relaxing or resizing it with learned potentials"}, "values": {"mean_charges_e": {"Re": 0.71, "Tc": 0.63, "Se": -0.49}, "charges_of_unlike_sites_e": {"Se1": -0.52, "Se2": -0.51, "Se3": -0.51, "Se4": -0.5, "Se5": -0.44, "Se6": -0.52, "Se7": -0.5, "Se8": -0.43}, "mean_basin_volumes_Å3": {"Re": 14.6, "Tc": 13.8, "Se": 26.7}}, "ground_state": {"method": "r²SCAN", "program": "our DFT code", "energy_above_hull_meV_per_atom": 1, "magnetic_order": "ferromagnetic"}, "notes_on_the_results": {"notes": ["The remaining notes are on the crystal's structure and ground state.", "DFT often gives a metal weak moments that the real one lacks, so this one's may not be real.", "The ground state's bands, in r²SCAN, touch or overlap only slightly, and that functional can close a real gap.", "Spin–orbit coupling takes the ground state's density of states at the Fermi level from 0.20 to 0.24 per eV per atom."]}, "run_times": {"this_property": ["Our DFT code, r²SCAN single point with Bader charges (14 atoms, 360 k-points, spin-polarised): 6.5 min on 16 vCPUs (Intel Xeon)."]}}